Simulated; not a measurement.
{"series": "Pairs of Si on a site of Al with a defect on a site of Al in zinc-blende AlAs, at the charge 0", "what_changes": "the partner", "about": "These values are gathered from the members' own records, and the series may have further members that aren't given here. A pair of members is compared in the methods that have both. The methods disagree on it if two put it in opposite orders, each by more than any stated margin, and it's otherwise too close to tell if one is within that margin. Signs are counted likewise. A percentage is null where the mean size is within the margin. Agreement between methods doesn't show that they're right.", "quantities": [{"quantity": "the relaxation volume, in Å³", "methods_and_checks": ["Plane-wave PAW DFT, from supercells' stresses, with each method on its own lattice. Against measurements, and as a share of their mean size, HSE06 missed the volumes of 12 dopants in Si, Ge, GaAs and diamond by 20% on average, the pressure shifts of 16 levels in Si, Ge, GaAs and InP by 19%, and the traceless dipoles of 6 defects in Si and diamond by 26%, with every clear sign right. Most of those levels' shifts are largely the band's own. No other host was checked, and so no oxide or nitride."], "members": [{"member": "Be on a site of Al", "HSE06": -16.2, "DD-r²SCAN": -15.4, "r²SCAN": -15.4}, {"member": "Si on a site of Al", "HSE06": -5.8, "DD-r²SCAN": -5.3, "r²SCAN": -5.1}, {"member": "a vacancy of Al", "HSE06": -12.6, "DD-r²SCAN": -11.7, "r²SCAN": -12.5}], "agreement": {"margin": 0.7, "all methods": {"on_each_member's_sign": {"agree": 3, "disagree": 0}, "on_each_pair's_order": {"agree": 3, "disagree": 0}}, "DD-r²SCAN against HSE06": {"on_each_member's_sign": {"agree": 3, "disagree": 0}, "on_each_pair's_order": {"agree": 3, "disagree": 0}, "mean_difference": 0.733, "mean_absolute_difference_as_percent_of_the_mean_size": 6.4, "mean_absolute_difference_in_changes_between_members_as_percent_of_their_mean_size": 3.8}, "r²SCAN against HSE06": {"on_each_member's_sign": {"agree": 3, "disagree": 0}, "on_each_pair's_order": {"agree": 3, "disagree": 0}, "mean_difference": 0.533, "mean_absolute_difference_as_percent_of_the_mean_size": 4.6, "mean_absolute_difference_in_changes_between_members_as_percent_of_their_mean_size": 6.7}}}]}